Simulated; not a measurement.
{"title": "P dissolved in Mo, between its sites and at its vacancies", "series": ["Light impurities in Mo, at vacancies", "Light impurities in Mo, between the sites", "P in elemental metals, at vacancies", "P in elemental metals, between the sites"], "method": "Plane-wave PAW DFT in VASP 6.6.1, in a neutral periodic cell of the ideal crystal, of fixed size, with no spin–orbit coupling. The supercells have no spin, though PBEsol tested the guest's main structures for a moment. The learned potentials PET-OMat-S 1.0 and PET-MAD-S 1.6 proposed structures and shaped the optimiser's steps, and give none of the values. r²SCAN relaxed them with quicker settings: a coarse 2×2×2 k-mesh, a smearing of 0.2 eV, a cutoff of 400 eV, and softer PAW datasets, some with fewer semicore shells. Those also gave the guest's force constants, by central differences with the host held still. Its final energies are single points at 500 eV, with the recommended or harder datasets, on a 5×5×5 mesh in the coarse mesh's density (Harris's energy), extrapolated from a smearing of 0.1 eV to none. For those each structure was given any symmetry that it had within 0.1 Å, and stretched to those datasets' lattice, which was relaxed at 800 eV. r²SCAN+rVV10, PBEsol and RPBE gave single points at those structures on the coarse mesh, stretched to each one's own lattice (for r²SCAN+rVV10 only to first order, by the pressure), and take r²SCAN's correction for the mesh and its force constants. Each relaxed its own gases and elements.", "search": "Each potential relaxed the guest from starts all over the crystal and within 2.8 Å of each vacancy, and shook the lowest forms. r²SCAN screened the unlike low ones by single points, and relaxed the likeliest. A lower form can be missed, and the guest meets no other defect or guest. Twenty random cases were searched again, harder and from another seed but with the same potentials. They gave no lower interstitial, and one trap that was 0.04 eV lower. ", "definitions": "A solution energy is that of putting one guest atom in the crystal, in the lowest form found, and is positive where that costs energy. It's static unless it has the zero-point energies, of the guest and the gas alone. At a vacancy the guest may take the empty site or lie beside it, and the removed atom joins the host. A binding energy is that gained when an interstitial guest meets a vacancy that is already there. A solubility is the guests per host atom in equilibrium with 1 bar of each named gas, for an ideal gas and guests that don't meet. Above about −2 it only says how far the guest's activity must fall for the solution to be dilute, and any compound that the guest forms with the host would cap it. Values at a temperature count the guest's own harmonic vibrations and its equivalent places, but not the host's vibrations, expansion, melting or changes of phase, which can be worth a decade or two. A relaxation volume is the defect's swelling of the crystal at a fixed shape: the rise in the cell's pressure times its volume, over the bulk modulus for an even scaling of the perfect crystal. A free crystal's can differ much where the crystal is anisotropic or its atoms shift under pressure, and a small one even in sign. The strain energy is roughly what the even swelling would release, and hasn't been taken off.", "known_errors": "We found no sound measurement for this sort of guest and host, so these values are unchecked. In tests, a still finer mesh moved solution and binding energies by up to 0.07 eV (6%) in eight cases, harder datasets at 600 eV by up to 0.04 eV (1%) in six, and a self-consistent density moved five solution energies by up to 0.03 eV (1%). Seventeen metals' vacancies were within 3% of a second program's. The fine mesh's own correction can be 0.6 eV (20 to 60%), so the other methods, which borrow it, aren't wholly independent. The cell's size wasn't tested. Relaxation volumes come from the coarse mesh, and were up to 12% off for five interstitials, and probably about 20% for copper's vacancy, though one doubtful test gave 50%.", "host": {"name": "Mo", "structure": "body-centred cubic", "space_group": "Im-3m (229)", "r²SCAN lattice constants, Å": [3.156, 3.156, 3.156], "r²SCAN bulk modulus, under a uniform stretch with no relaxation, GPa": 270, "supercell": "108 sites, about 13 Å or more from their images"}, "forms": {"as an interstitial": {"solution energy, eV": {"from P₂ gas": {"static": {"r²SCAN": 2.93, "r²SCAN+rVV10": 2.85, "PBEsol": 2.66, "RPBE": 3.0}, "with zero-point energies": {"r²SCAN": 3.0, "r²SCAN+rVV10": 2.91, "PBEsol": 2.72, "RPBE": 3.06}}, "from PH₃, leaving H₂": {"static": {"r²SCAN": 3.91, "r²SCAN+rVV10": 3.83, "PBEsol": 3.73, "RPBE": 3.81}, "with zero-point energies": {"r²SCAN": 3.75, "r²SCAN+rVV10": 3.68, "PBEsol": 3.58, "RPBE": 3.66}}}, "agreement": "r²SCAN, r²SCAN+rVV10, PBEsol and RPBE put the static solution energy from P₂ gas from 2.66 to 3.00 eV, a spread of 12% of r²SCAN's value.", "log₁₀ of the solubility in this form": {"under P₂": {"100 °C": {"r²SCAN": -44.8, "r²SCAN+rVV10": -43.7, "PBEsol": -41.1, "RPBE": -45.7}, "400 °C": {"r²SCAN": -26.9, "r²SCAN+rVV10": -26.3, "PBEsol": -24.8, "RPBE": -27.4}, "800 °C": {"r²SCAN": -18.5, "r²SCAN+rVV10": -18.2, "PBEsol": -17.3, "RPBE": -18.9}}, "under PH₃ and H₂": {"100 °C": {"r²SCAN": -51.1, "r²SCAN+rVV10": -50.1, "PBEsol": -48.8, "RPBE": -49.9}, "400 °C": {"r²SCAN": -28.0, "r²SCAN+rVV10": -27.4, "PBEsol": -26.7, "RPBE": -27.3}, "800 °C": {"r²SCAN": -17.1, "r²SCAN+rVV10": -16.7, "PBEsol": -16.3, "RPBE": -16.7}}}, "r²SCAN's lowest form": {"form": "The guest lies 1.58 Å from the nearest site, which is one of Mo.", "guest's nearest atoms' distances, Å": {"Mo": [2.16, 2.16, 2.3, 2.3, 2.3, 2.3]}, "guest's Bader charge, e": -0.97, "guest's Bader volume, Å³": 13.0, "quanta of the guest's vibrations, meV": [50, 50, 74], "relaxation volume, Å³": 19.0, "strain energy of the fixed cell, eV": 0.18, "atoms around the guest (x y z from it, Å)": "Mo 0.00 0.00 -2.16; Mo 0.00 0.00 2.16; Mo 1.63 -1.63 0.00; Mo -1.63 1.63 0.00; Mo -1.63 -1.63 0.00; Mo 1.63 1.63 0.00; Mo 0.00 3.17 1.61; Mo 3.17 0.00 1.61"}}, "at a vacancy": {"lone vacancy's formation energy, eV": {"r²SCAN": 3.09, "r²SCAN+rVV10": 3.22, "PBEsol": 2.96, "RPBE": 2.77}, "solution energy, with the making of the vacancy, eV": {"from P₂ gas": {"static": {"r²SCAN": -0.9, "r²SCAN+rVV10": -1.11, "PBEsol": -1.47, "RPBE": -0.6}, "with zero-point energies": {"r²SCAN": -0.89, "r²SCAN+rVV10": -1.1, "PBEsol": -1.47, "RPBE": -0.59}}, "from PH₃, leaving H₂": {"static": {"r²SCAN": 0.08, "r²SCAN+rVV10": -0.13, "PBEsol": -0.4, "RPBE": 0.21}, "with zero-point energies": {"r²SCAN": -0.13, "r²SCAN+rVV10": -0.34, "PBEsol": -0.6, "RPBE": 0.01}}}, "binding energy, eV": {"static": {"r²SCAN": 6.92, "r²SCAN+rVV10": 7.19, "PBEsol": 7.09, "RPBE": 6.37}, "with zero-point energies": {"r²SCAN": 6.97, "r²SCAN+rVV10": 7.24, "PBEsol": 7.15, "RPBE": 6.43}}, "agreement": "r²SCAN, r²SCAN+rVV10, PBEsol and RPBE put the static binding energy from 6.37 to 7.19 eV, a spread of 12% of r²SCAN's value.", "log₁₀ of the vacancies per host atom that would trap half of the guests": {"100 °C": {"r²SCAN": -94.4, "r²SCAN+rVV10": -98.1, "PBEsol": -96.8, "RPBE": -87.1}, "400 °C": {"r²SCAN": -52.7, "r²SCAN+rVV10": -54.7, "PBEsol": -54.0, "RPBE": -48.6}, "800 °C": {"r²SCAN": -33.4, "r²SCAN+rVV10": -34.6, "PBEsol": -34.2, "RPBE": -30.8}}, "log₁₀ of the solubility in this form, with vacancies in equilibrium": {"under P₂": {"100 °C": {"r²SCAN": 7.9, "r²SCAN+rVV10": 10.8, "PBEsol": 15.7, "RPBE": 3.9}, "400 °C": {"r²SCAN": 2.7, "r²SCAN+rVV10": 4.3, "PBEsol": 7.0, "RPBE": 0.5}, "800 °C": {"r²SCAN": 0.3, "r²SCAN+rVV10": 1.3, "PBEsol": 3.0, "RPBE": -1.1}}, "under PH₃ and H₂": {"100 °C": {"r²SCAN": 1.6, "r²SCAN+rVV10": 4.5, "PBEsol": 8.0, "RPBE": -0.3}, "400 °C": {"r²SCAN": 1.6, "r²SCAN+rVV10": 3.2, "PBEsol": 5.1, "RPBE": 0.6}, "800 °C": {"r²SCAN": 1.8, "r²SCAN+rVV10": 2.8, "PBEsol": 4.0, "RPBE": 1.1}}}, "in r²SCAN": {"form": "The guest is on a site of Mo, 0.0 Å from its centre.", "guest's nearest atoms' distances, Å": {"Mo": [2.72, 2.72, 2.72, 2.72, 2.72, 2.72, 2.72, 2.72, 3.14, 3.14, 3.14, 3.14, 3.14, 3.14]}, "guest's Bader charge, e": -1.01, "guest's Bader volume, Å³": 16.8, "quanta of the guest's vibrations, meV": [20, 20, 20], "relaxation volume, Å³": -5.4, "strain energy of the fixed cell, eV": 0.01, "atoms around the guest (x y z from it, Å)": "Mo 1.57 -1.57 1.57; Mo -1.57 -1.57 -1.57; Mo -1.57 1.57 1.57; Mo -1.57 -1.57 1.57; Mo 1.57 1.57 -1.57; Mo 1.57 -1.57 -1.57; Mo 1.57 1.57 1.57; Mo -1.57 1.57 -1.57; Mo 0.00 -3.14 0.00; Mo 0.00 0.00 3.14; Mo -3.14 0.00 0.00; Mo 3.14 0.00 0.00; Mo 0.00 3.14 0.00; Mo 0.00 0.00 -3.14"}}}, "run_times": ["a perfect crystal, relaxed in r²SCAN in VASP, 3 runs (1 atoms): 62 to 124 s each on 32 vCPUs (AMD EPYC).", "a perfect crystal, relaxed in PBEsol in VASP, 2 runs (1 atoms): 40 to 48 s each on 32 vCPUs (AMD EPYC).", "a perfect crystal, relaxed in RPBE in VASP, 2 runs (1 atoms): 36 to 49 s each on 32 vCPUs (AMD EPYC).", "a perfect crystal, relaxed in r²SCAN+rVV10 in VASP, 2 runs (1 atoms): 50 to 160 s each on 32 vCPUs (AMD EPYC).", "a reference gas, relaxed in r²SCAN in VASP, with its vibrations, 3 runs (2 to 4 atoms): 186 to 377 s each on 16 vCPUs (AMD EPYC).", "a reference gas, relaxed in PBEsol in VASP, with its vibrations, 3 runs (2 to 4 atoms): 65 to 195 s each on 16 vCPUs (AMD EPYC, Intel Xeon).", "a reference gas, relaxed in RPBE in VASP, with its vibrations, 3 runs (2 to 4 atoms): 90 to 153 s each on 16 vCPUs (AMD EPYC).", "a reference gas, relaxed in r²SCAN+rVV10 in VASP, with its vibrations, 3 runs (2 to 4 atoms): 446 to 859 s each on 16 vCPUs (AMD EPYC).", "single points in r²SCAN and r²SCAN+rVV10 in VASP, with Bader charges by critic2, and r²SCAN's levels on the fine mesh, 5 runs (107 to 109 atoms): 3,448 to 6,511 s each on 32 vCPUs (AMD EPYC, Intel Xeon).", "a PBEsol single point in VASP, on the coarse mesh, 5 runs (107 to 109 atoms): 1,063 to 1,900 s each on 16 vCPUs (AMD EPYC).", "a RPBE single point in VASP, on the coarse mesh, 5 runs (107 to 109 atoms): 1,213 to 2,016 s each on 16 vCPUs (AMD EPYC, Intel Xeon).", "a search for forms and paths with the learned potential PET-OMat-S 1.0, which only proposes structures (109 atoms): 336 s on 8 vCPUs (AMD EPYC).", "a search for forms and paths with the learned potential PET-MAD-S 1.6, which only proposes structures (109 atoms): 570 s on 8 vCPUs (AMD EPYC).", "the choice of the next runs, with any further paths from the learned potential PET-OMat-S 1.0, 3 runs: 1 to 2 s each on 4 vCPUs (AMD EPYC, Intel Xeon).", "a r²SCAN single point in VASP, to screen a proposed structure, 7 runs (107 to 109 atoms): 871 to 1,875 s each on 16 vCPUs (AMD EPYC, Intel Xeon).", "a r²SCAN relaxation in VASP, with the guest's force constants, 2 runs (108 to 109 atoms): 3,194 to 4,639 s each on 32 vCPUs (AMD EPYC).", "a r²SCAN search for a saddle in VASP, with the guest's force constants and a descent to its ends (109 atoms): 6,808 s on 32 vCPUs (AMD EPYC).", "PBEsol single points in VASP, with and without spin, 3 runs (108 to 109 atoms): 2,954 to 5,341 s each on 16 vCPUs (AMD EPYC).", "a search for single sites' forms with the learned potential PET-MAD-S 1.6, which only proposes structures (107 atoms): 190 s on 4 vCPUs (AMD EPYC).", "a search for single sites' forms with the learned potential PET-OMat-S 1.0, which only proposes structures (107 atoms): 145 s on 4 vCPUs (AMD EPYC).", "a r²SCAN relaxation in VASP (107 atoms): 2,595 s on 32 vCPUs (AMD EPYC).", "a search for the guest's forms at a vacancy with the learned potential PET-OMat-S 1.0, which only proposes structures (108 atoms): 112 s on 8 vCPUs (AMD EPYC).", "a search for the guest's forms at a vacancy with the learned potential PET-MAD-S 1.6, which only proposes structures (108 atoms): 181 s on 8 vCPUs (AMD EPYC)."]}